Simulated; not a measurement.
{"series": "Crystals of P and W", "what_changes": "the composition, and with it the structure", "about": "These values are gathered from the members' own records, and the series may have further members that aren't given here. A pair of members is compared in the methods that have both. The methods disagree on it if two put it in opposite orders, each by more than any stated margin, and it's otherwise too close to tell if one is within that margin. Signs are counted likewise. A percentage is null where the mean size is within the margin. Agreement between methods doesn't show that they're right.", "quantities": [{"quantity": "the static energy of formation from the elements, in eV an atom", "methods_and_checks": ["Plane-wave PAW DFT, with no Hubbard U or spin–orbit coupling. rev-vdW-DF2 made the structures, and the other functionals are single points on those. Each energy had a search for lower electronic states, and is extrapolated to no smearing. optB88-vdW is close kin to rev-vdW-DF2, so their agreement shows little, and RPBE has no dispersion, which leaves layered and molecular crystals strained or unbound. P is counted from black phosphorus. This sort of solid hasn't been checked against measurements here."], "members": [{"member": "WP2 in Cmc2_1 (36)", "rev-vdW-DF2": -0.413, "r²SCAN+rVV10": -0.424, "optB88-vdW": -0.372, "RPBE": -0.373}, {"member": "WP in Pnma (62)", "rev-vdW-DF2": -0.386, "r²SCAN+rVV10": -0.406, "optB88-vdW": -0.343, "RPBE": -0.36}], "agreement": {"margin": 0.01, "all methods": {"on_each_member's_sign": {"agree": 2, "disagree": 0}, "on_each_pair's_order": {"agree": 1, "disagree": 0}}, "r²SCAN+rVV10 against rev-vdW-DF2": {"on_each_member's_sign": {"agree": 2, "disagree": 0}, "on_each_pair's_order": {"agree": 1, "disagree": 0}, "mean_difference": -0.0155, "mean_absolute_difference_as_percent_of_the_mean_size": 3.9, "mean_absolute_difference_in_changes_between_members_as_percent_of_their_mean_size": 33.3}, "optB88-vdW against rev-vdW-DF2": {"on_each_member's_sign": {"agree": 2, "disagree": 0}, "on_each_pair's_order": {"agree": 1, "disagree": 0}, "mean_difference": 0.042, "mean_absolute_difference_as_percent_of_the_mean_size": 10.5, "mean_absolute_difference_in_changes_between_members_as_percent_of_their_mean_size": 7.4}, "RPBE against rev-vdW-DF2": {"on_each_member's_sign": {"agree": 2, "disagree": 0}, "on_each_pair's_order": {"agree": 1, "disagree": 0}, "mean_difference": 0.033, "mean_absolute_difference_as_percent_of_the_mean_size": 8.3, "mean_absolute_difference_in_changes_between_members_as_percent_of_their_mean_size": 51.9}}}]}